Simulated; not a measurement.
{"reaction": "Hf(CH3O)3Cp + Si(O)(OSiH3)2 → Hf(OSi(OCH3)(OSiH3)2)(CH3O)2Cp", "site": "Si(O)(OSiH3)2 stands for a silanone, which is an Si=O. The surface is silica.", "what": "Addition across Si=O. It breaks Hf–O, and makes Hf–O and Si–O.", "abbreviations": {"Cp": "cyclopentadienyl, C5H5"}, "about": "In area-selective deposition, unwanted growth often starts at a few sites or flaws of the surface that should stay bare. This is one first reaction at such a site, of a precursor, a fragment of one, an inhibitor, a co-reactant or a by-product. The second reactant is a small molecule that stands for one site of a surface, and its other groups only cap the bonds that would go on into the solid. It's free in the gas, so it lacks the solid's stiffness, crowding and neighbouring sites, and a cap that bends round and binds can set a value or a trend. Each molecule is taken as a monomer, though some dimerise, as many of Al's do. The entropies and rates are those of two free molecules, so they don't give a chance of sticking to a surface. The reaction was listed by rule, so the same pair may react faster in another way, and its molecules may never have been made. A complex may be held by a cap, and needn't be the lowest. Formulas show which atoms were joined at the start, and no multiple bonds.", "method": {"program": "PySCF 2.15.1, in Gaussian basis sets with density fitting. Elements beyond Kr have scalar-relativistic core potentials, and lighter ones no relativity.", "search": "The learned potential OrbMol-v2 searched each molecule's shapes, conformers and spins. It sought the path from random guesses with the bonds half made, and by drawing the free molecules together, and followed each saddle down on both sides. Isomers of one complex are taken to interconvert freely.", "structures": "The lowest few forms of each molecule and the lowest path's saddles were relaxed in ωB97X-D3(BJ), in def2-TZVP with def2-SVP on C and H. So were that path's intermediates, and the reactants' complex and the deepest one where the potential binds them by over 34 kJ/mol, in one whole spin. That functional also gave the harmonic vibrations (by finite differences), the dipoles, the Mayer bond orders and the Hirshfeld charges, whose free atoms are spherical, spin-restricted Hartree–Fock ones.", "energies": "Single points on those structures in def2-TZVPD, with no counterpoise correction. ωB97M-V is the main method, and each molecule has the spin that is lowest in it. Open shells are unrestricted, and so is a singlet saddle, pair's complex or molecule with a partly filled d shell, where ωB97X-D3(BJ) finds that lower. Those states were tested for stability only in that functional, from which the others start. The d⁰ molecules of Cr, Ru and Os were tested too, unless a doubt says otherwise, but are taken as open shells only where all four functionals prefer that by 8 kJ/mol or more, since exact exchange favours it. Other singlet molecules are restricted and untested. r²SCAN has no exact exchange, and usually puts barriers too low. Spin–orbit coupling is left out, but for the levels of free O, OH and halogen atoms, which are from separate first-order PBE0 runs in our DFT code.", "thermal_terms": "Ideal gases at 1 bar, of rigid rotors with unscaled harmonic vibrations, each in one conformer. The entropy of modes under about 100 cm⁻¹ is damped by Grimme's formula. All the methods share these terms.", "rates": "Transition-state theory from the free reactants over each saddle, with Eckart's tunnelling. That is in series with their meeting, as hard spheres 5 Å across, and with the products' parting, by detailed balance with such a meeting (or for a single product, with its falling apart at kT/h). They're forward rates, in the limit of high pressure, with any complex in a steady state. An error of 10 kJ/mol changes one eightfold at 300 °C. The shared entropies' error can be tenfold too, and isn't in the spread."}, "known_errors": ["Against measurements on small molecules, ωB97M-V missed three of our five marks. Its reaction enthalpies are off by 7 kJ/mol on average (8%) in 27 cases with no transition metal, which passed, and by 20 (24%) in 14 with one, which missed. Its 16 rates of abstraction are off threefold on average, which passed. Its 12 other rates are off twentyfold, and their changes between like cases by 106%, which missed. The worst are its only two of transition metals: Ti(NMe2)4 with NH3 is ten million times too slow, for no known reason, and Fe(CO)4 with H2, which changes spin, 20,000 times too fast. Its 20 activation energies are off by 7 kJ/mol (42%), which missed. In that order CCSD(T), which lacks that Ti case, is off by 6%, 16%, elevenfold, eightfold and 21%. Four more cases have no calculated rate. Nearly all the rates are of silanes and germanes, and none is of Mo, W, Ru, Rh or Ir, nor of an exchange between centres, a silylation, an addition to an oxo or a transfer of O.", "In 47 random cases with a rate, most of them small, a separate search from other random starts gave one over ten times higher in 1 (2%), by 300,000 times, and over ten times lower in 2.", "DFT refines only the potential's lowest saddle for a stage, unless that fails. ", "No site's model was checked against a measurement on a surface. So a small difference between two sites may be chance."], "molecules": {"Hf(CH3O)3Cp": {"spin": "singlet", "reacting_bonds": ["Hf–O 1.94 Å, order 1.02"], "charges_e": ["Hf +0.73"], "dipole_D": 1.52, "symmetry_number": 1}, "Si(O)(OSiH3)2": {"spin": "singlet", "dipole_D": 2.97, "symmetry_number": 2}, "Hf(OSi(OCH3)(OSiH3)2)(CH3O)2Cp": {"spin": "singlet", "reacting_bonds": ["Hf–O 1.99 Å, order 0.86", "Si–O 1.63 Å, order 1.23"], "charges_e": ["Hf +0.75", "Si +0.57"], "dipole_D": 2.46, "symmetry_number": 1}}, "the_parted_bond_in_the_product": "Hf–O 4.05 Å, order 0.00", "reaction_enthalpy_at_298_K_kJ_mol": {"ωB97M-V": -341.7, "PW6B95-D3(BJ)": -340.1, "PBE0-D3(BJ)": -339.2, "r²SCAN-D4": -334.1, "range": "7.6 kJ/mol, 2% of their mean size", "signs": "agree"}, "of_which_zero_point_kJ_mol": 9.9, "reaction_entropy_at_298_K_J_mol_K": -208.0, "ωB97M-V_reaction_free_energy_at_1_bar_kJ_mol": {"100 °C": -263.7, "200 °C": -242.5, "300 °C": -221.5, "400 °C": -200.5}, "paths": [{"whole_spin": "singlet", "tries": 88, "path": "The lowest found. A lower one may exist.", "stages": [{"no_barrier": "On the potential the free reactants can fall together into the product with no barrier. ωB97X-D3(BJ) single points at 25 places on that approach, from +8 to -360 kJ/mol over those molecules in their lowest spins, show none over 4 kJ/mol, though one between two of them wouldn't show, and that functional and basis tend to bind more than ωB97M-V does."}], "lowest_complexes_found": [{"what": "the reactants' complex", "enthalpy_over_the_free_reactants_at_298_K_kJ_mol": {"ωB97M-V": -210.5, "PW6B95-D3(BJ)": -205.4, "PBE0-D3(BJ)": -202.4, "r²SCAN-D4": -200.8, "range": "9.7 kJ/mol, 5% of their mean size", "signs": "agree"}, "entropy_at_298_K_J_mol_K": -224.2, "parting": ["Hf–O 2.20 Å, order 0.39"], "forming": ["Hf–O 4.32 Å, order 0.00", "Si–O 1.72 Å, order 0.81"], "other_bonds_between_the_two": ["Hf–O 2.27 Å, order 0.33"], "charge_on_the_first_reactants_atoms_e": 0.35}]}], "rates": {"no_saddle": "The methods enter only by the reaction's free energy, so their agreement says nothing of the rate's error.", "°C": [100, 200, 300, 400], "log10_rate_constant_cm3_per_molecule_and_s": {"hard spheres": [-9.7, -9.6, -9.6, -9.5]}, "ωB97M-V_log10_chance_per_collision": [0.0, 0.0, 0.0, 0.0], "ωB97M-V_limited_at_300_°C_by": "the reactants' meeting, so this is only a ceiling, and the need to line up can make the real rate far lower"}, "run_times": ["search over shapes, conformers and spins, with the learned potential OrbMol-v2, 2 runs (26 to 38 atoms): 138 to 442 s each on 16 vCPUs (AMD EPYC).", "ωB97X-D3(BJ) relaxations and vibrations, and single points in four functionals, in PySCF (26 atoms): 2,390 s on 16 vCPUs (AMD EPYC).", "search over shapes, conformers and spins, with the learned potential OrbMol-v2 (12 atoms): 47 s on 4 vCPUs (AMD EPYC).", "ωB97X-D3(BJ) relaxations and vibrations, and single points in four functionals, in PySCF (12 atoms): 532 s on 8 vCPUs (AMD EPYC).", "ωB97X-D3(BJ) relaxations and vibrations, and single points in four functionals, in PySCF (38 atoms): 10,475 s on 32 vCPUs (AMD EPYC).", "search for a reaction's path, with the learned potential OrbMol-v2 (38 atoms): 965 s on 16 vCPUs (Intel Xeon).", "ωB97X-D3(BJ) single points along a path, in PySCF (38 atoms): 2,657 s on 32 vCPUs (Intel Xeon).", "ωB97X-D3(BJ) relaxation of a complex, its vibrations, and single points in four functionals, in PySCF (38 atoms): 10,903 s on 32 vCPUs (AMD EPYC)."]}